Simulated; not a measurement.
{"material": "P4₂/mnm IrO₂(100) on R3c BiAlO₃(11-20)", "family": "metals on semiconductors and insulators", "design": {"substrate": "BiAlO3", "film": "IrO2", "fit": 1}, "method": "One abrupt interface between two stoichiometric slabs in vacuum, at 0 K, with the film strained to the substrate. Indices are on the axes of each space group's standard setting. Each crystal was relaxed beforehand in r²SCAN+rVV10 in VASP. The learned potential PET-MAD ranked its faces and endings, and with D3 chose the arrangement, and but for magnetic metals and some other magnets set the film's thinning and inner displacements and each slab's far face, which DFT holds as they are. r²SCAN+rVV10 in our DFT code (PAW, 480 eV, dipole correction) relaxed up to 6 Å on each side of the interface, and the same atoms of each slab alone, for up to three pairs of endings. The values are those of the pair with the highest work of separation less the cost of its two cuts, which is the potential's less what the bare slabs gain in DFT. Band edges are those of the unstrained bulk crystals in HSE06, plus any spin–orbit shift, lined up by the atoms' potentials in each slab's middle, and followed to the interface along any field there. The spin–orbit shifts of BiAlO₃ are HSE06's own, on that build. They're how far the whole zone's edges move, against the mean potential, when the coupling is turned on.", "check_against_measurements": {"summary": "The barriers were compared with published measurements on 249 pairs, whatever face was measured and with a pair's two barriers related by its measured gap, and were 0.45 eV off for electrons and 0.53 for holes (root mean square), with the largest misses on wide gaps. Their differences between two substrates under one metal beat predicting none, though for electrons only narrowly without the gaps of over 5 eV, but those between two metals on one substrate didn't: they were 0.44 eV off against 0.38, though 70% of those measured at 0.2 eV or more had the right sign. The works were compared with those of 62 pairs, mostly from liquid drops on ceramics or glass and then raised by 28% (the median by which the solid metals' calculated surface energies exceed their liquids' measured surface tensions), and were 0.76 J/m² too high on average, most of all on nitrides, SiC and diamond, and their differences were worse than predicting none (1.04 against 0.54 J/m²). The dipole is unchecked. Where two metals' barriers were calculated to differ by 0.65 eV or more, the measured difference was typically a third of that, so a ranking of metals is the calculation's, and may not hold in real contacts. The 25 electron barriers that were calculated at 0.6 eV or less, with 1.5 eV or more for holes, were 0.5 eV too low on average. About a fifth of the library was added after this comparison: most of its magnets, ordered alloys and semimetals, every crystal of over 24 atoms, and those with Pr, Nd or a noble gas. Eleven electron barriers with those metals, seven of them Cr's, were then 0.77 eV off, or 0.43 without Cr on BN, which was 2.2 eV too low. Three more were stopped unfinished.", "properties": {"electron barrier": {"bar": "missed, with an error in a change of substrate of 0.63 eV, against a bar of 0.40 and 1.31 for predicting no change", "least_change_taken_as_resolved": "0.65 eV"}, "hole barrier": {"bar": "missed, with an error in a change of substrate of 0.80 eV, against a bar of 0.40 and 1.71 for predicting no change", "least_change_taken_as_resolved": "0.8 eV"}}, "failed": {"a barrier's change between two metals on one substrate": "an error of 0.44 eV, against a bar of 0.40 and 0.38 for predicting no change", "work of separation": "an error in a change of 1.04 J/m², against a bar of 0.45 and 0.54 for predicting no change"}}, "known_limit": "Against measurements of liquid metals on crystals with a gap, this method's works of separation did worse than predicting no change. They are those of ideal, clean faces, and can be many times the measured ones, above all on diamond, SiC and nitrides. Our DFT code often warns that a k-mesh, which is shifted off Γ, lacks the crystal's symmetry. For 107 bulk crystals with that warning, the HSE06 gaps were within 0.1 eV of VASP's. Its effect on the slabs is untested.", "warnings": ["Nothing tests how far the two crystals would react in time, or whether this interface could be grown. Other faces, endings or oxygen contents can give very different values."], "caution": "Some of these results are doubtful; see the notes after them.", "substrate": {"formula": "BiAlO3", "space_group": "R3c", "lattice_lengths_A": [5.351, 5.351, 13.242], "face": "(11-20)", "cells_in_the_ending": 1, "outer_planes_before_relaxing": "O₂, Bi₂Al₂O at 1.4 Å, O at 1.7 Å, O₄ at 2.8 Å (the cut goes through a plane of O₄, and leaves it partly filled, with O₂)", "on_the_relaxed_bare_face": "each element's outermost atom lies at a depth of 0.0 Å for O, 0.8 Å for Bi and 1.4 Å for Al", "hse06_gap_eV": 3.56, "r2scan_rvv10_gap_without_spin_orbit_coupling_eV": 3.33, "spin_orbit_coupling_included": true, "bare_ionisation_energy_eV": null, "bare_electron_affinity_eV": null}, "film": {"formula": "IrO2", "space_group": "P4_2/mnm", "lattice_lengths_A": [4.47, 4.47, 3.159], "face": "(100)", "cells_in_the_ending": 1, "outer_planes_before_relaxing": "O, Ir at 0.9 Å, O at 1.7 Å, O at 2.2 Å", "on_the_relaxed_bare_face": "each element's outermost atom lies at a depth of 0.0 Å for O and 0.9 Å for Ir", "note": "The lattice lengths are the unstrained crystal's, and the bare levels the strained film's.", "bare_work_function_eV": 6.09}, "fit": "3 cells of IrO₂(100) on 1 of BiAlO₃(11-20), with [011] along [1-10-1], in 40.9 Å² and 124 atoms; the film is strained by −1.3% and −2.2% in the plane and +2.2% along its normal", "values": {"electron_barrier_eV": 1.14, "hole_barrier_eV": 2.42, "work_of_separation_J_per_m2": null, "shortest_distance_across_A": 1.9, "interface_dipole_eV": null}, "standard_errors": {"work_of_separation_J_per_m2": null, "electron_barrier_eV": 0.02, "hole_barrier_eV": 0.02, "interface_dipole_eV": null}, "definitions": {"electron_barrier_eV": "The substrate's conduction edge less the Fermi level.", "hole_barrier_eV": "The Fermi level less the substrate's valence edge.", "work_of_separation_J_per_m2": "The energy to part the interface into two relaxed slabs, with the film still strained.", "shortest_distance_across_A": "The shortest distance between an atom of the substrate and one of the film.", "interface_dipole_eV": "How far joining raises the film's levels against the substrate's, from where a common vacuum level puts them.", "standard_errors": "Rough allowances for tied endings, a field in a slab, charge in r²SCAN's bands or a semimetal's gap on the k-mesh. They aren't statistical, and leave out the method's own error."}, "search": ["BiAlO₃ ends, before relaxing and in one cell of its face, in O₂, Bi₂Al₂O at 1.4 Å, O at 1.7 Å, O₄ at 2.8 Å (the cut goes through a plane of O₄, and leaves it partly filled, with O₂)", "IrO₂ ends, before relaxing and in one cell of its face, in O, Ir at 0.9 Å, O at 1.7 Å, O at 2.2 Å"], "other_endings": null, "bonding": "shortest distance across 1.90 Å (O–Al, the film's atom first); contacts within 1.17 times their covalent radii and 0.7 Å of both atoms' shortest: O–Al 4.9 per nm² at 1.90–1.92 Å, Ir–O 7.3 per nm² at 1.98–2.20 Å, O–Bi 2.4 per nm² at 2.21 Å", "structure": {"cell_A": [[5.388, 0.0, 0.0], [0.073, 7.593, 0.0], [0.0, 0.0, 46.08]], "symbols": "O O O Bi Bi Al Al O O O O O O Bi Bi Al Al O O O O O O Bi Bi Al Al O O O O O O Bi Bi Al Al O O O O O O Bi Bi Al Al O O O O O O Bi Bi Al Al O O O O O O Bi Bi Al Al O O O O Ir O O Ir O O Ir O O Ir O O Ir O O Ir O O Ir O O Ir O O Ir O O Ir O O Ir O O Ir O O Ir O O Ir O O Ir O O Ir O O Ir O O Ir O", "substrate_atoms": 70, "positions_from_the_learned_potential_A": [[1.52, 5.85, 6.97], [2.09, 2.39, 6.79], [3.32, 0.11, 7.65], [0.17, 0.0, 8.03], [0.89, 3.89, 7.58], [2.9, 6.04, 8.23], [3.02, 1.84, 8.18], [2.83, 4.23, 8.49], [4.53, 1.93, 9.17], [1.7, 6.45, 9.5], [4.52, 6.17, 9.29], [1.82, 1.91, 9.54], [0.56, 4.07, 10.49], [2.76, 3.93, 10.79], [2.68, 0.22, 10.93], [0.26, 2.15, 10.66], [0.34, 5.93, 10.74], [0.4, 0.29, 11.1], [1.91, 5.86, 11.98], [4.4, 2.4, 12.04], [1.73, 2.33, 12.14], [4.62, 5.86, 12.26], [3.15, 0.26, 13.24], [0.06, 0.04, 13.45], [0.1, 3.84, 13.45], [3.06, 5.91, 13.45], [3.02, 2.12, 13.45], [3.19, 4.06, 13.67], [4.58, 2.07, 14.64], [1.71, 6.17, 14.72], [4.41, 6.17, 14.85], [1.89, 2.07, 14.94], [0.5, 4.06, 15.91], [2.79, 3.84, 16.13], [2.76, 0.04, 16.13], [0.33, 2.12, 16.13], [0.37, 5.91, 16.13], [0.46, 0.26, 16.34], [1.92, 5.86, 17.32], [4.37, 2.37, 17.4], [1.68, 2.37, 17.53], [4.62, 5.86, 17.61], [3.15, 0.26, 18.59], [0.06, 0.04, 18.8], [0.1, 3.84, 18.8], [3.06, 5.91, 18.8], [3.02, 2.12, 18.8], [3.19, 4.06, 19.02], [4.57, 2.07, 20.01], [1.7, 6.16, 20.07], [4.42, 6.16, 20.21], [1.89, 2.08, 20.32], [0.5, 4.05, 21.27], [2.84, 3.85, 21.46], [2.79, 0.08, 21.47], [0.32, 2.14, 21.47], [0.39, 5.92, 21.46], [0.48, 0.28, 21.71], [1.93, 5.79, 22.65], [4.37, 2.45, 22.77], [1.75, 2.46, 23.0], [4.59, 5.82, 22.99], [3.14, 0.28, 23.75], [0.11, 0.14, 24.13], [0.19, 3.98, 23.97], [3.01, 6.01, 24.15], [3.07, 2.07, 24.31], [3.31, 4.13, 24.82], [1.52, 6.31, 25.22], [4.67, 1.89, 25.28], [2.72, 3.79, 39.29], [3.17, 2.23, 38.26], [1.52, 2.96, 37.39], [4.19, 2.94, 36.79], [4.06, 4.73, 35.95], [2.06, 1.45, 35.08], [2.98, 3.98, 34.52], [3.14, 2.21, 33.65], [1.54, 2.97, 32.79], [4.24, 2.98, 32.23], [4.07, 4.75, 31.36], [2.06, 1.45, 30.51], [2.98, 4.0, 29.94], [3.15, 2.21, 29.09], [1.54, 2.93, 28.26], [4.22, 2.99, 27.7], [4.07, 4.74, 26.76], [1.96, 1.49, 25.75], [4.49, 1.26, 39.29], [5.02, 7.29, 38.26], [3.29, 0.43, 37.39], [0.57, 0.41, 36.79], [0.45, 2.2, 35.95], [3.91, 6.51, 35.08], [4.75, 1.45, 34.52], [4.99, 7.27, 33.65], [3.31, 0.44, 32.79], [0.62, 0.45, 32.23], [0.45, 2.21, 31.37], [3.9, 6.53, 30.5], [4.77, 1.46, 29.92], [4.99, 7.28, 29.05], [3.3, 0.46, 28.2], [0.59, 0.4, 27.57], [0.43, 2.24, 26.84], [3.97, 6.49, 25.75], [0.94, 6.33, 39.29], [1.4, 4.76, 38.26], [5.14, 5.49, 37.39], [2.42, 5.47, 36.79], [2.29, 7.27, 35.95], [0.29, 3.98, 35.08], [1.21, 6.51, 34.52], [1.37, 4.74, 33.65], [5.16, 5.51, 32.79], [2.46, 5.51, 32.23], [2.29, 7.27, 31.36], [0.29, 3.98, 30.5], [1.21, 6.52, 29.92], [1.37, 4.75, 29.06], [5.08, 5.48, 28.26], [2.45, 5.52, 27.61], [2.33, 7.27, 26.74], [0.43, 4.07, 26.19]], "relaxed_positions_A": [[1.52, 5.85, 6.97], [2.09, 2.39, 6.79], [3.32, 0.11, 7.65], [0.17, 0.0, 8.03], [0.89, 3.89, 7.58], [2.9, 6.04, 8.23], [3.02, 1.84, 8.18], [2.83, 4.23, 8.49], [4.53, 1.93, 9.17], [1.7, 6.45, 9.5], [4.52, 6.17, 9.29], [1.82, 1.91, 9.54], [0.56, 4.07, 10.49], [2.76, 3.93, 10.79], [2.68, 0.22, 10.93], [0.26, 2.15, 10.66], [0.34, 5.93, 10.74], [0.4, 0.29, 11.1], [1.91, 5.86, 11.98], [4.4, 2.4, 12.04], [1.73, 2.33, 12.14], [4.62, 5.86, 12.26], [3.15, 0.26, 13.24], [0.06, 0.04, 13.45], [0.1, 3.84, 13.45], [3.06, 5.91, 13.45], [3.02, 2.12, 13.45], [3.19, 4.06, 13.67], [4.58, 2.07, 14.64], [1.71, 6.17, 14.72], [4.41, 6.17, 14.85], [1.89, 2.07, 14.94], [0.5, 4.06, 15.91], [2.79, 3.84, 16.13], [2.76, 0.04, 16.13], [0.33, 2.12, 16.13], [0.37, 5.91, 16.13], [0.46, 0.26, 16.34], [1.92, 5.86, 17.32], [4.37, 2.37, 17.4], [1.68, 2.37, 17.53], [4.62, 5.86, 17.61], [3.15, 0.26, 18.59], [0.06, 0.04, 18.8], [0.1, 3.84, 18.8], [3.06, 5.91, 18.8], [3.02, 2.12, 18.8], [3.19, 4.06, 19.02], [4.58, 2.07, 19.99], [1.7, 6.16, 20.06], [4.42, 6.17, 20.21], [1.9, 2.08, 20.33], [0.49, 4.05, 21.25], [2.83, 3.85, 21.47], [2.77, 0.08, 21.49], [0.32, 2.14, 21.48], [0.38, 5.92, 21.46], [0.48, 0.28, 21.7], [1.92, 5.78, 22.65], [4.35, 2.46, 22.76], [1.73, 2.47, 23.01], [4.57, 5.82, 23.0], [3.11, 0.29, 23.75], [0.08, 0.12, 24.16], [0.18, 3.98, 23.99], [2.98, 6.0, 24.17], [3.06, 2.08, 24.33], [3.29, 4.13, 24.82], [1.49, 6.32, 25.22], [4.67, 1.88, 25.27], [2.73, 3.82, 39.29], [3.19, 2.25, 38.26], [1.54, 2.98, 37.39], [4.21, 2.97, 36.79], [4.08, 4.76, 35.96], [2.08, 1.48, 35.09], [3.0, 4.0, 34.52], [3.16, 2.23, 33.65], [1.56, 3.0, 32.79], [4.25, 3.0, 32.24], [4.08, 4.77, 31.37], [2.07, 1.47, 30.51], [2.98, 4.01, 29.95], [3.16, 2.23, 29.09], [1.55, 2.96, 28.26], [4.23, 3.01, 27.71], [4.07, 4.75, 26.77], [1.97, 1.5, 25.78], [4.5, 1.29, 39.29], [5.03, 7.32, 38.26], [3.31, 0.45, 37.39], [0.59, 0.43, 36.79], [0.46, 2.23, 35.96], [3.92, 6.54, 35.09], [4.77, 1.47, 34.52], [5.0, 7.3, 33.65], [3.33, 0.47, 32.79], [0.64, 0.47, 32.24], [0.47, 2.24, 31.37], [3.92, 6.55, 30.5], [4.78, 1.47, 29.93], [5.0, 7.3, 29.05], [3.31, 0.49, 28.2], [0.6, 0.42, 27.59], [0.43, 2.26, 26.85], [3.96, 6.5, 25.74], [0.96, 6.35, 39.29], [1.42, 4.78, 38.26], [5.16, 5.51, 37.39], [2.44, 5.5, 36.79], [2.31, 7.29, 35.96], [0.31, 4.01, 35.09], [1.23, 6.54, 34.52], [1.39, 4.76, 33.65], [5.17, 5.53, 32.79], [2.48, 5.53, 32.24], [2.31, 7.3, 31.36], [0.31, 4.01, 30.5], [1.22, 6.54, 29.92], [1.38, 4.77, 29.06], [5.11, 5.5, 28.25], [2.45, 5.53, 27.6], [2.32, 7.28, 26.75], [0.43, 4.08, 26.18]], "largest_force_eV_per_A": 0.034}, "notes_on_the_results": {"warnings": ["BiAlO₃'s bare levels, and so the dipole, are those of its partly filled plane, and may be far from a real surface's. So may the line-up, where the crystals hardly bond.", "The joined cell has rearranged, moving an atom of O in BiAlO₃ by 2.6 Å, and another search could end elsewhere.", "The comparison with measurements had no search of the whole zone, and took every spin–orbit shift from r²SCAN, so it doesn't test how the edges of BiAlO₃ are found here.", "Another pair of endings ties with the first, in this ranking or in the potential's alone, so its values could have come first."], "why_null": "Values of bare_ionisation_energy_eV, bare_electron_affinity_eV, work_of_separation_J_per_m2, interface_dipole_eV and other_endings that aren't known to be sound are left out."}, "run_times": ["structure search with the learned potential PET-MAD and D3 (124 atoms): 522 s on 16 vCPUs (AMD EPYC).", "r²SCAN+rVV10 potentials and edges of a bulk crystal in our DFT code (10 atoms): 5 s on 16 vCPUs (AMD EPYC).", "HSE06 band edges of a bulk crystal in our DFT code (10 atoms): 10 s on 16 vCPUs (AMD EPYC).", "r²SCAN+rVV10 relaxation of a slab in our DFT code, 7 runs (54 to 124 atoms): 38 to 509 s each on 16 vCPUs (AMD EPYC, Intel Xeon).", "r²SCAN+rVV10 single point of a slab in our DFT code, 7 runs (54 to 124 atoms): 35 to 146 s each on 16 vCPUs (AMD EPYC).", "HSE06 band edges of BiAlO₃, at listed points and over the zone, in our DFT code (10 atoms): 27 s on 16 vCPUs (AMD EPYC).", "HSE06 band edges of BiAlO₃ over the zone, without and with spin–orbit coupling, each started from r²SCAN, in our DFT code (10 atoms): 549 s on 16 vCPUs (Intel Xeon)."]}